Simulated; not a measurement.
{"property": "binding of a point defect to a dislocation", "host": "Au", "host_structure": "fcc", "dislocation": "1/2⟨110⟩ edge dislocation", "burgers_vector": "1/2⟨110⟩, 2.89 Å long", "line": "⟨112⟩", "glide_plane": "{111}", "defect": "Ar in place of Au", "series": ["Substitutes for Au, and its vacancy, at the 1/2⟨110⟩ edge dislocation in Au, by defect", "Ar in place of Au at the dislocations of Au, by dislocation", "Substitutional Ar at the 1/2⟨110⟩ edge dislocation in fcc elements, by host"], "definition": "The defect's energy in the perfect crystal less that at its best place found at the core, each over the same cell without it, so that a positive value means attraction. The defect is defined by the atoms added and removed, and may take any shape.", "cell": "A periodic cell of 744 atoms, 10.0 Å long along the line, has two straight dislocations of opposite sign. Each lies 26 Å from the nearest other, and the cell was strained to cancel its mean normal stresses across the line, which leaves shear stresses of up to 0.5 GPa. Like dislocations repeat every 45 Å on a glide plane, which makes a split or spread core narrower than a lone one. One dislocation takes the defect.", "method": "Plane-wave PAW DFT in our DFT code, at 0 K, with no vibrations or spin–orbit coupling. Every run has a cutoff of 330 eV (the middle of its fade, and below the program's default for many elements), with our DFT code's larger frozen core for Au, and Gaussian smearing of 0.25 eV. PBEsol relaxed the structures, at its own lattice. The values in r²SCAN and RPBE are single points on those, scaled to each one's own volume. Each supercell's energy follows our DFT code's search for lower electronic states, magnetic ones included. The reference is a perfect supercell of 288 atoms with the same length along the line. Forces are under 0.02 eV/Å, with the atoms over 12 Å across the line from the defect held, on a 1×1×2 k-mesh that is shifted by a quarter step. Half-shifted meshes of 2×2×6 and 3×3×6 in the two cells, run from the same moments with no new search, change PBEsol's binding by -0.04 eV, which is added to each method's value. They also decide between places within 0.08 eV.", "search": "At the core the learned potential PET-MAD made 38 relaxations, from unlike sites and from random leaps. DFT relaxed 5 structures: the lowest of those and some sites picked for their strain or bonding. The perfect crystal was searched likewise, with 1 in DFT.", "known_errors": "This kind of calculation narrowly missed its check against measurements. r²SCAN gave 9 of 13 bindings within a factor of 1.5 (median error 18%), while H in Al, N in Fe, O in Ta and Ag in Al were 36 to 70% too weak. Differences between like cases had 13 of 16 signs right, but a median error of 53%, where 50% was allowed. That covers only the hosts Al, Fe, Ni, Cu, Ag, Ta and W. In a test with embedded-atom potentials, this cell bound a vacancy 16% more strongly in Al and 26% more strongly in Cu than a cell over twice as wide. In 5 DFT repeats, a line at least half as long again changed the binding by 0.015 eV (3%) on average. In 11 random cases, a search twice as wide and from another seed changed none by over 0.03 eV (3%). On nine bindings in Al, Cu, Mo and W, eight of them in smaller cells, r²SCAN in VASP differed by 0.012 eV (2%) on average, and by at most 0.035 eV (9%). On 27 in Al, Nb and Ta it differed by 0.029 eV (4%) on average, and most for Fe, whose moments differed too: by 0.12 eV (14%) in Ta, and by 0.23 eV in Nb, where our DFT code found no binding. In 58 tests of r²SCAN, PBEsol and RPBE on small cells, these settings gave forces within 0.5% of those at 600 eV with the default cores.", "binding_energy_eV": {"PBEsol": 0.66, "r²SCAN": 0.77, "RPBE": 0.79}, "agreement": "All find attraction. They span 0.13 eV, or 18% of their mean size.", "by_place": {"about": "PBEsol's binding at each unlike place that it relaxed, on the relaxations' mesh, plus the finer meshes' change of the best place's binding. So the other rows can be 0.1 eV off.", "columns": ["x from the core's middle (Å)", "y", "the clean site's volume (% over the crystal's)", "nearest atoms", "binding (eV)"], "rows": [[-4.6, 1.6, 5.3, "14 Au at 2.93–3.64 Å", 0.66], [-3.1, 1.6, 4.9, "14 Au at 2.94–3.64 Å", 0.64], [15.4, -0.4, 0.0, "12 Au at 2.93–2.99 Å", 0.0, "between the dislocations"], [-4.2, -0.4, -1.4, "12 Au at 2.81–3.31 Å", -0.07], [-5.6, -0.6, -1.3, "13 Au at 2.83–3.43 Å", -0.09]]}, "structures_in_PBEsol": {"about": "Of the main states. Atoms are given in Å from the guest, with z along the line, and at the core y normal to {111}. The crystal's nearest neighbours are 2.89 Å apart. A Löwdin charge depends on its basis, and suits only a comparison of the two places.", "clean_core": {"atoms_unlike_the_crystal's_by_common_neighbour_analysis_in_5.00_ang_of_line": {"hcp": 10, "other": 9}}, "at_the_core": {"ang_from_the_core's_middle": 4.8, "side": "away from the extra half-plane (stretched)", "clean_site's_Voronoi_volume_percent_over_the_crystal's": 5.3, "nearest_atoms": "14 Au at 2.93–3.64 Å", "ang_off_its_site": 0.18, "host_atoms_that_moved_over_0.3_bonds": 0, "Lowdin_charge_e": 0.1, "moment_added_to_the_cell_muB": 0.0, "atoms": ["Ar 0.00 0.00 0.00", "Au 1.73 2.21 0.83", "Au 0.40 -2.58 -1.36", "Au -1.80 2.29 0.60", "Au -0.21 2.23 -2.00", "Au -1.02 -2.54 1.25", "Au -2.03 -0.06 2.28", "Au 1.02 -0.15 -2.89", "Au 1.71 -0.10 2.71", "Au 3.21 -0.11 0.16", "Au 1.75 -2.48 1.11", "Au -1.90 -0.02 -2.76", "Au -3.40 0.03 -0.24", "Au -2.35 -2.39 -1.20", "Au -0.15 2.09 2.98", "Au 2.75 1.94 -1.84", "Au 3.12 -2.44 -1.42"]}, "in_the_perfect_crystal": {"nearest_atoms": "12 Au at 2.96–2.97 Å", "ang_off_its_site": 0.0, "host_atoms_that_moved_over_0.3_bonds": 0, "Lowdin_charge_e": 0.12, "moment_added_to_the_cell_muB": 0.0, "atoms": ["Ar 0.00 0.00 0.00", "Au -1.48 0.00 2.56", "Au 1.48 0.00 2.56", "Au -1.48 0.00 -2.56", "Au 1.48 0.00 -2.56", "Au 2.97 0.00 0.00", "Au -2.97 0.00 0.00", "Au 1.49 -2.42 -0.85", "Au -1.49 2.42 0.85", "Au -1.48 -2.43 -0.85", "Au 1.48 2.43 0.85", "Au 0.00 -2.43 1.72", "Au 0.00 2.43 -1.72", "Au 0.00 -2.34 -3.30", "Au 0.00 2.34 3.30", "Au 2.86 -2.34 1.65", "Au 2.86 2.34 -1.65", "Au -2.87 2.34 -1.65", "Au -2.87 -2.34 1.65"]}}, "run_times": ["PBEsol relaxation of the host alone in the dipole's cell, with a search for lower electronic states, in our DFT code (744 atoms): 308 s on one H100.", "a search of a defect's sites and shapes, with the learned potential PET-MAD, 2 runs (288 to 744 atoms): 128 to 327 s each on 16 vCPUs (AMD EPYC 9755).", "PBEsol relaxation of the defect in the dipole's cell, with a search for lower electronic states, in our DFT code, 5 runs (744 atoms): 228 to 247 s each on one H100.", "PBEsol single point of the host alone in the dipole's cell, on a finer mesh, in our DFT code (744 atoms): 249 s on one H100.", "PBEsol single point of the defect in the dipole's cell, on a finer mesh, in our DFT code, 2 runs (744 atoms): 153 to 257 s each on one H100.", "r²SCAN single point of the defect in the dipole's cell, with a search for lower electronic states, in our DFT code (744 atoms): 333 s on one H100.", "r²SCAN single point of the host alone in the dipole's cell, with a search for lower electronic states, in our DFT code (744 atoms): 338 s on one H100.", "RPBE single point of the defect in the dipole's cell, with a search for lower electronic states, in our DFT code (744 atoms): 206 s on one H100.", "RPBE single point of the host alone in the dipole's cell, with a search for lower electronic states, in our DFT code (744 atoms): 200 s on one H100.", "PBEsol relaxation of the host alone in the perfect supercell, with a search for lower electronic states, in our DFT code (288 atoms): 30 s on one H100.", "PBEsol relaxation of the defect in the perfect supercell, with a search for lower electronic states, in our DFT code (288 atoms): 37 s on one H100.", "PBEsol single point of the host alone in the perfect supercell, on a finer mesh, in our DFT code (288 atoms): 30 s on one H100.", "PBEsol single point of the defect in the perfect supercell, on a finer mesh, in our DFT code (288 atoms): 31 s on one H100.", "r²SCAN single point of the defect in the perfect supercell, with a search for lower electronic states, in our DFT code (288 atoms): 49 s on one H100.", "r²SCAN single point of the host alone in the perfect supercell, with a search for lower electronic states, in our DFT code (288 atoms): 42 s on one H100.", "RPBE single point of the defect in the perfect supercell, with a search for lower electronic states, in our DFT code (288 atoms): 35 s on one H100.", "RPBE single point of the host alone in the perfect supercell, with a search for lower electronic states, in our DFT code (288 atoms): 31 s on one H100."]}